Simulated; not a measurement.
{"material": "Pbam PbZrO₃(001) on F-43m AlP(100)", "family": "junctions of semiconductors and insulators", "design": {"substrate": "AlP", "film": "PbZrO3", "fit": 1}, "method": "One abrupt interface between two stoichiometric slabs in vacuum, at 0 K, with the film strained to the substrate. Indices are on the axes of each space group's standard setting. Each crystal was relaxed beforehand in r²SCAN+rVV10 in VASP. The learned potential PET-MAD ranked its faces and endings, and with D3 chose the arrangement, and but for magnetic metals and some other magnets set the film's thinning and inner displacements and each slab's far face, which DFT holds as they are. r²SCAN+rVV10 in our DFT code (PAW, 480 eV, dipole correction) relaxed up to 6 Å on each side of the interface, and the same atoms of each slab alone, for up to three pairs of endings. The values are those of the pair with the highest work of separation less the cost of its two cuts, which is the potential's less what the bare slabs gain in DFT. Band edges are those of the unstrained bulk crystals in HSE06, plus any spin–orbit shift from r²SCAN in VASP, lined up by the atoms' potentials in each slab's middle, and followed to the interface along any field there.", "check_against_measurements": {"summary": "The valence offsets were compared with published measurements on 103 pairs, whatever face was measured, and the conduction offsets on 40, many of them derived from measured gaps. They were 0.91 and 0.93 eV off (root mean square). Half of the valence offsets were within 0.38 eV, but 19 missed by over 1 eV, and the worst by 3.9 eV. Sorted afterwards, those with a face that is said to be made neutral by a partly filled plane, or with a warning of a field, did no better than predicting no change, and those with a gap of over 6 eV were about 1.2 eV off. The work and the dipole are unchecked. About a fifth of the library was added after this comparison: most of its magnets, ordered alloys and semimetals, every crystal of over 24 atoms, and those with Pr, Nd or a noble gas.", "properties": {"valence offset": {"bar": "missed, with a mean error in a change of 0.92 eV, against a bar of 0.35 and 1.76 for predicting no change", "least_change_taken_as_resolved": "0.95 eV"}, "conduction offset": {"bar": "missed, with a mean error in a change of 0.70 eV, against a bar of 0.35 and 1.42 for predicting no change", "least_change_taken_as_resolved": "0.95 eV"}}}, "known_limit": "Our DFT code often warns that a k-mesh, which is shifted off Γ, lacks the crystal's symmetry. For 107 bulk crystals with that warning, the HSE06 gaps were within 0.1 eV of VASP's. Its effect on the slabs is untested.", "warnings": ["Only those faces of PbZrO₃ that have small cells were tried, so it may have one of lower energy.", "Nothing tests how far the two crystals would react in time, or whether this interface could be grown. Other faces, endings or oxygen contents can give very different values."], "caution": "Some of these results are doubtful; see the notes after them.", "substrate": {"formula": "AlP", "space_group": "F-43m", "lattice_lengths_A": [5.464, 5.464, 5.464], "face": "(100)", "cells_in_the_ending": 2, "outer_planes_before_relaxing": "Al, P₂ at 1.4 Å, Al₂ at 2.7 Å", "on_the_relaxed_bare_face": "each element's outermost atom lies at a depth of 0.0 Å for Al and 0.0 Å for P", "hse06_gap_eV": 2.27, "r2scan_rvv10_gap_without_spin_orbit_coupling_eV": 1.86, "spin_orbit_coupling_included": false, "bare_ionisation_energy_eV": 6.11, "bare_electron_affinity_eV": 3.84}, "film": {"formula": "PbZrO3", "space_group": "Pbam", "lattice_lengths_A": [5.88, 11.804, 8.193], "face": "(001)", "cells_in_the_ending": 1, "outer_planes_before_relaxing": "O₄, Zr₄O₄ at 0.5 Å, Pb₄O₄ at 2.4 Å", "on_the_relaxed_bare_face": "each element's outermost atom lies at a depth of 0.0 Å for O, 0.4 Å for Zr and 1.6 Å for Pb", "note": "The lattice lengths are the unstrained crystal's, and the bare levels the strained film's.", "hse06_gap_eV": 3.53, "r2scan_rvv10_gap_without_spin_orbit_coupling_eV": 3.12, "spin_orbit_coupling_included": true, "bare_ionisation_energy_eV": 5.84, "bare_electron_affinity_eV": 2.31}, "fit": "2 cells of PbZrO₃(001) on 10 of AlP(100), with [010] along [02-1], in 149.3 Å² and 380 atoms; the film is strained by +3.9% and +3.5% in the plane and −2.3% along its normal", "values": {"valence_offset_eV": -1.83, "conduction_offset_eV": -0.56, "work_of_separation_J_per_m2": 1.76, "shortest_distance_across_A": 1.76, "interface_dipole_eV": -2.09, "alignment": "staggered (type II), with the lower conduction edge in PbZrO₃ and the higher valence edge in AlP"}, "standard_errors": {}, "definitions": {"valence_offset_eV": "The film's valence edge less the substrate's.", "conduction_offset_eV": "The film's conduction edge less the substrate's.", "work_of_separation_J_per_m2": "The energy to part the interface into two relaxed slabs, with the film still strained.", "shortest_distance_across_A": "The shortest distance between an atom of the substrate and one of the film.", "interface_dipole_eV": "How far joining raises the film's levels against the substrate's, from where a common vacuum level puts them."}, "search": ["the learned potential PET-MAD, with D3's dispersion, relaxed 96 placings of 6 pairs of endings, and has a work of separation of 1.70 J/m² for this one", "AlP(100) is made neutral by a partly filled outer plane, and ends, before relaxing and in 2 cells of its face, in Al, P₂ at 1.4 Å, Al₂ at 2.7 Å", "PbZrO₃ ends, before relaxing and in one cell of its face, in O₄, Zr₄O₄ at 0.5 Å, Pb₄O₄ at 2.4 Å"], "other_endings": ["in the same DFT with PbZrO₃ ending in Zr₄O₄, O₄ at 0.5 Å, Pb₄O₄ at 2.3 Å, which ranks 0.09 J/m² behind: valence offset −1.99 eV, conduction offset −0.72 eV, dipole −2.20 eV and work of separation 1.70 J/m², with a bare ionisation energy of 5.90 eV for PbZrO₃ and O–Al nearest across (its joined cell's furthest atom, of O, moved 1.09 Å; less sure, for a rearranged bare slab and the start of a reaction or of mixing)", "in the same DFT with AlP ending in P, Al₂ at 1.4 Å, P₂ at 2.7 Å, which ranks 1.39 J/m² behind: valence offset −0.55 eV, conduction offset +0.72 eV, dipole −2.08 eV and work of separation 0.68 J/m², with a bare ionisation energy of 7.37 eV for AlP and O–P nearest across (its joined cell's furthest atom, of O, moved 1.09 Å; less sure, for states deep in a bare slab's gap and the start of a reaction or of mixing)"], "bonding": "shortest distance across 1.76 Å (O–Al, the film's atom first); contacts within 1.17 times their covalent radii and 0.7 Å of both atoms' shortest: O–Al 5.4 per nm² at 1.76–1.91 Å, Zr–P 6.0 per nm² at 2.71–3.03 Å", "structure": {"cell_A": [[-3.863, 11.59, 0.0], [-11.59, -3.863, 0.0], [0.0, 0.0, 56.0]], "symbols": "Al P P Al Al P P Al Al P P Al Al P P Al Al P P Al Al P P Al Al P P Al Al P P Al Al P P Al Al P P Al Al P P Al Al P P Al Al P P Al Al P P Al Al P P Al Al P P Al Al P P Al Al P P Al Al P P Al Al P P Al Al P P Al Al P P Al Al P P Al Al P P Al Al P P Al Al P P Al Al P P Al Al P P Al Al P P Al Al P P Al Al P P Al Al P P Al Al P P Al Al P P Al Al P P Al Pb Pb Pb Pb O O O O O O O O Zr Zr Zr Zr O O O O Pb Pb Pb Pb O O O O O O O O Zr Zr Zr Zr O O O O Pb Pb Pb Pb O O O O O O O O Zr Zr Zr Zr O O O O Pb Pb Pb Pb O O O O O O O O Zr Zr Zr Zr O O O O Pb Pb Pb Pb O O O O O O O O Zr Zr Zr Zr O O O O Pb Pb Pb Pb O O O O O O O O Zr Zr Zr Zr O O O O Pb Pb Pb Pb O O O O O O O O Zr Zr Zr Zr O O O O Pb Pb Pb Pb O O O O O O O O Zr Zr Zr Zr O O O O Pb Pb Pb Pb O O O O O O O O Zr Zr Zr Zr O O O O Pb Pb Pb Pb O O O O O O O O Zr Zr Zr Zr O O O O Pb Pb Pb Pb O O O O O O O O Zr Zr Zr Zr O O O O Pb Pb Pb Pb O O O O O O O O Zr Zr Zr Zr O O O O", "substrate_atoms": 140, "positions_from_the_learned_potential_A": [[-5.79, 1.93, 7.53], [-9.66, 3.62, 7.5], [-5.79, 4.12, 7.5], [-7.73, 0.0, 8.91], [-7.73, 3.86, 8.91], [-7.74, 5.79, 10.3], [-7.71, 1.93, 10.3], [-9.66, 5.8, 11.68], [-9.66, 1.93, 11.65], [-9.66, 3.86, 13.03], [-5.8, 3.86, 13.03], [-11.59, 3.86, 14.39], [-7.73, 3.86, 14.39], [-7.73, 5.8, 15.76], [-7.73, 1.93, 15.76], [-5.8, 1.93, 17.13], [-9.66, 1.93, 17.13], [-9.66, 3.86, 18.49], [-5.8, 3.86, 18.49], [-11.58, 3.87, 19.87], [-7.74, 3.89, 19.91], [-7.75, 5.81, 21.34], [-7.69, 1.93, 21.26], [-9.73, 5.8, 22.76], [-9.63, 1.86, 22.62], [-9.69, 3.72, 24.04], [-5.46, 3.9, 23.95], [-7.56, 4.26, 24.63], [-9.65, 5.8, 7.53], [-13.52, 7.48, 7.5], [-9.66, 7.98, 7.5], [-11.59, 3.86, 8.91], [-11.59, 7.72, 8.91], [-7.74, -1.93, 10.3], [-11.57, 5.79, 10.3], [-9.66, -1.93, 11.68], [-13.52, 5.79, 11.65], [-13.52, 7.73, 13.03], [-9.66, 7.73, 13.03], [-3.86, 11.59, 14.39], [-11.59, 7.73, 14.39], [-7.73, -1.93, 15.76], [-11.59, 5.8, 15.76], [-9.66, 5.8, 17.13], [-13.52, 5.8, 17.13], [-13.52, 7.73, 18.49], [-9.66, 7.73, 18.49], [-0.02, 0.01, 19.86], [-11.58, 7.76, 19.87], [-7.74, -1.88, 21.23], [-11.53, 5.82, 21.2], [-9.72, -1.9, 22.54], [-13.55, 5.84, 22.39], [-14.0, 7.7, 23.66], [-10.0, 7.75, 24.16], [-12.27, 7.44, 25.04], [-9.65, -1.93, 7.53], [-1.93, 3.62, 7.5], [-9.66, 0.25, 7.5], [-15.45, 7.73, 8.91], [-11.59, -0.0, 8.91], [-11.61, 1.93, 10.3], [-11.57, -1.93, 10.3], [-13.52, 1.93, 11.68], [-1.93, 1.93, 11.65], [-1.93, 3.86, 13.03], [-9.66, -0.0, 13.03], [-3.86, 3.86, 14.39], [-11.59, -0.0, 14.39], [-11.59, 1.93, 15.76], [-11.59, -1.93, 15.76], [-9.66, -1.93, 17.13], [-1.93, 1.93, 17.13], [-1.93, 3.86, 18.49], [-9.66, -0.0, 18.49], [-3.85, 3.84, 19.85], [-11.59, 0.04, 19.83], [-11.56, 1.93, 21.22], [-11.62, -1.86, 21.16], [-13.53, 2.02, 22.52], [-1.91, 1.95, 22.6], [-2.29, 3.99, 23.9], [-9.63, -0.07, 24.09], [-11.82, 0.13, 24.73], [-13.52, 1.93, 7.53], [-5.79, 7.48, 7.5], [-13.52, 4.12, 7.5], [-3.86, 3.86, 8.91], [-3.86, 7.72, 8.91], [-3.88, 9.66, 10.3], [-3.85, 5.79, 10.3], [-5.79, 9.66, 11.68], [-5.8, 5.79, 11.65], [-5.8, 7.73, 13.03], [-13.52, 3.86, 13.03], [-7.73, 7.73, 14.39], [-3.86, 7.73, 14.39], [-3.86, 9.66, 15.76], [-3.86, 5.8, 15.76], [-1.93, 5.8, 17.13], [-5.8, 5.8, 17.13], [-5.8, 7.73, 18.49], [-13.52, 3.86, 18.49], [-7.74, 7.71, 19.9], [-3.87, 7.7, 19.78], [-3.91, 9.58, 21.09], [-3.85, 5.81, 21.13], [-5.75, 9.53, 22.58], [-5.7, 5.8, 22.58], [-5.78, 7.63, 24.1], [-13.33, 3.99, 23.78], [-3.63, 7.81, 25.1], [-5.79, 9.66, 7.53], [-5.79, -0.25, 7.5], [-1.93, 0.25, 7.5], [-7.73, 7.73, 8.91], [-3.86, -0.0, 8.91], [-3.88, 1.93, 10.3], [-7.71, 9.66, 10.3], [-5.79, 1.93, 11.68], [-9.66, 9.66, 11.65], [-5.8, -0.0, 13.03], [-1.93, -0.0, 13.03], [-7.73, -0.0, 14.39], [-3.86, -0.0, 14.39], [-3.86, 1.93, 15.76], [-7.73, 9.66, 15.76], [-5.8, 9.66, 17.13], [-9.66, 9.66, 17.13], [-5.8, -0.0, 18.49], [-1.93, -0.0, 18.49], [-7.72, 0.02, 19.86], [-3.86, -0.07, 19.88], [-3.82, 1.89, 21.2], [-7.78, 9.61, 21.33], [-5.72, 1.99, 22.59], [-5.9, -1.95, 22.72], [-5.73, 0.09, 24.02], [-1.39, -0.09, 23.8], [-3.5, -0.23, 24.52], [-8.44, -0.08, 48.43], [-7.3, 9.23, 48.43], [-6.29, 3.13, 48.44], [-9.45, 6.02, 48.43], [-10.89, 7.87, 48.5], [-4.85, 1.28, 48.5], [-7.33, 6.89, 48.5], [-8.4, 2.26, 48.5], [-8.83, -2.18, 46.8], [-7.87, 4.57, 46.8], [-10.77, 3.6, 46.72], [-5.94, -1.22, 46.72], [-6.8, 6.4, 46.59], [-8.94, 2.75, 46.59], [-4.99, 0.56, 46.59], [-10.75, 8.59, 46.59], [-6.36, 8.48, 46.39], [-9.38, 0.67, 46.39], [-6.59, 1.96, 46.39], [-9.15, 7.18, 46.39], [-8.28, -0.2, 44.51], [-7.46, 9.35, 44.51], [-6.24, 3.32, 44.51], [-9.51, 5.83, 44.51], [-11.13, 8.51, 44.53], [-4.61, 0.64, 44.53], [-7.15, 6.23, 44.53], [-8.58, 2.92, 44.53], [-9.6, 0.68, 42.77], [-6.14, 8.47, 42.76], [-8.98, 7.33, 42.76], [-6.76, 1.82, 42.76], [-8.95, 2.64, 42.52], [-6.78, 6.51, 42.52], [-10.66, 8.5, 42.52], [-5.07, 0.64, 42.52], [-10.76, 3.61, 42.36], [-5.94, -1.22, 42.35], [-8.83, -2.18, 42.16], [-7.87, 4.58, 42.15], [-8.25, -0.42, 40.52], [-7.48, 9.56, 40.52], [-6.34, 3.5, 40.52], [-9.4, 5.65, 40.52], [-10.85, 8.03, 40.52], [-4.89, 1.12, 40.52], [-7.2, 6.8, 40.52], [-8.53, 2.36, 40.52], [-8.84, -2.18, 38.87], [-7.87, 4.58, 38.88], [-10.76, 3.61, 38.68], [-5.94, -1.22, 38.68], [-6.78, 6.51, 38.52], [-8.95, 2.64, 38.52], [-5.07, 0.64, 38.52], [-10.66, 8.5, 38.52], [-6.13, 8.47, 38.27], [-9.61, 0.69, 38.27], [-6.76, 1.82, 38.27], [-8.97, 7.33, 38.28], [-8.25, -0.26, 36.52], [-7.49, 9.41, 36.52], [-6.23, 3.38, 36.52], [-9.5, 5.76, 36.52], [-11.17, 8.64, 36.52], [-4.57, 0.51, 36.52], [-7.11, 6.1, 36.52], [-8.62, 3.05, 36.52], [-9.6, 0.68, 34.76], [-6.14, 8.47, 34.76], [-8.98, 7.33, 34.76], [-6.76, 1.82, 34.76], [-8.95, 2.64, 34.52], [-6.78, 6.51, 34.52], [-10.66, 8.5, 34.52], [-5.07, 0.64, 34.51], [-10.76, 3.61, 34.35], [-5.94, -1.22, 34.35], [-8.83, -2.18, 34.16], [-7.87, 4.58, 34.15], [-8.25, -0.42, 32.52], [-7.48, 9.56, 32.52], [-6.34, 3.5, 32.52], [-9.4, 5.65, 32.52], [-10.85, 8.03, 32.52], [-4.89, 1.12, 32.52], [-7.2, 6.8, 32.52], [-8.53, 2.36, 32.52], [-8.84, -2.18, 30.87], [-7.87, 4.58, 30.88], [-10.8, 3.62, 30.65], [-5.95, -1.21, 30.65], [-6.74, 6.58, 30.55], [-8.98, 2.67, 30.54], [-5.12, 0.72, 30.53], [-10.66, 8.51, 30.56], [-6.07, 8.49, 30.27], [-9.7, 0.74, 30.27], [-6.88, 1.74, 30.29], [-8.95, 7.35, 30.35], [-8.1, -0.22, 28.87], [-7.5, 9.65, 28.62], [-6.4, 3.76, 28.45], [-9.49, 5.9, 28.59], [-11.05, 8.31, 28.51], [-4.65, 0.71, 28.54], [-7.13, 6.1, 28.58], [-8.73, 3.15, 28.48], [-9.48, 0.6, 27.17], [-6.04, 8.61, 27.11], [-8.71, 7.67, 27.14], [-6.99, 2.0, 26.68], [-9.07, 2.41, 26.65], [-6.88, 6.83, 26.59], [-10.32, 8.81, 26.69], [-5.29, 0.94, 26.61], [-11.08, 2.99, 26.75], [-6.05, -0.95, 26.97], [-8.52, -2.71, 26.2], [-7.8, 4.95, 26.2], [-2.64, 1.85, 48.43], [-13.1, 7.29, 48.43], [-12.08, 1.19, 48.44], [-3.65, 7.95, 48.43], [-5.09, 9.8, 48.5], [-10.65, -0.66, 48.5], [-13.13, 4.96, 48.5], [-2.61, 4.2, 48.5], [-3.04, -0.25, 46.8], [-13.66, 2.64, 46.8], [-4.97, 5.54, 46.72], [-11.73, -3.15, 46.72], [-12.6, 4.46, 46.59], [-3.14, 4.68, 46.59], [-10.78, -1.37, 46.59], [-4.96, 10.52, 46.59], [-12.15, 6.55, 46.39], [-3.58, 2.6, 46.39], [-12.38, 0.03, 46.39], [-3.35, 9.11, 46.39], [-2.49, 1.73, 44.51], [-13.25, 7.42, 44.51], [-12.03, 1.39, 44.51], [-3.71, 7.76, 44.51], [-5.33, 10.44, 44.53], [-10.4, -1.29, 44.53], [-12.95, 4.3, 44.53], [-2.79, 4.85, 44.53], [-3.81, 2.62, 42.77], [-11.93, 6.54, 42.76], [-3.18, 9.26, 42.76], [-12.56, -0.11, 42.76], [-3.16, 4.57, 42.52], [-12.57, 4.58, 42.52], [-4.87, 10.43, 42.52], [-10.87, -1.29, 42.52], [-4.97, 5.54, 42.36], [-11.73, -3.15, 42.35], [-3.04, -0.25, 42.16], [-13.66, 2.65, 42.15], [-2.46, 1.51, 40.52], [-13.28, 7.62, 40.52], [-12.13, 1.57, 40.52], [-3.6, 7.58, 40.52], [-5.05, 9.96, 40.52], [-10.69, -0.81, 40.52], [-13.0, 4.86, 40.52], [-2.73, 4.29, 40.52], [-3.04, -0.25, 38.87], [-13.66, 2.65, 38.88], [-4.97, 5.54, 38.68], [-11.73, -3.15, 38.68], [-12.57, 4.58, 38.52], [-3.16, 4.57, 38.52], [-10.87, -1.29, 38.52], [-4.87, 10.43, 38.52], [-11.93, 6.54, 38.27], [-3.81, 2.62, 38.27], [-12.55, -0.11, 38.27], [-3.18, 9.26, 38.28], [-2.45, 1.67, 36.52], [-13.29, 7.48, 36.52], [-12.02, 1.45, 36.52], [-3.71, 7.7, 36.52], [-5.37, 10.57, 36.52], [-10.36, -1.42, 36.52], [-12.91, 4.17, 36.52], [-2.83, 4.98, 36.52], [-3.81, 2.62, 34.76], [-11.93, 6.54, 34.76], [-3.18, 9.26, 34.76], [-12.56, -0.11, 34.76], [-3.16, 4.57, 34.52], [-12.57, 4.58, 34.52], [-4.87, 10.43, 34.52], [-10.87, -1.29, 34.51], [-4.97, 5.54, 34.35], [-11.73, -3.15, 34.35], [-3.04, -0.25, 34.16], [-13.66, 2.65, 34.15], [-2.46, 1.51, 32.52], [-13.28, 7.62, 32.52], [-12.13, 1.57, 32.52], [-3.6, 7.58, 32.52], [-5.05, 9.96, 32.52], [-10.69, -0.81, 32.52], [-13.0, 4.86, 32.52], [-2.73, 4.29, 32.52], [-3.04, -0.25, 30.87], [-13.66, 2.65, 30.88], [-4.92, 5.56, 30.58], [-11.7, -3.17, 30.78], [-12.62, 4.54, 30.51], [-3.12, 4.56, 30.49], [-10.89, -1.34, 30.56], [-4.85, 10.46, 30.54], [-11.92, 6.49, 30.32], [-3.85, 2.65, 30.33], [-12.6, -0.24, 30.29], [-3.18, 9.3, 30.28], [-2.57, 1.89, 28.47], [-13.16, 7.13, 28.45], [-11.86, 1.14, 28.35], [-3.87, 7.75, 28.45], [-5.3, 10.75, 28.51], [-10.26, -1.55, 28.56], [-13.03, 4.44, 28.4], [-2.8, 4.61, 28.33], [-4.06, 2.65, 26.73], [-12.08, 6.14, 26.26], [-3.56, 9.19, 26.26], [-11.95, -0.32, 26.42], [-3.58, 4.63, 26.4], [-12.57, 4.19, 26.41], [-5.01, 10.61, 26.51], [-10.35, -1.66, 26.61], [-5.17, 5.63, 26.81], [-11.52, -3.24, 26.65], [-3.28, -0.3, 26.27], [-2.72, 6.65, 26.26]], "relaxed_positions_A": [[-5.79, 1.93, 7.53], [-9.66, 3.62, 7.5], [-5.79, 4.12, 7.5], [-7.73, 0.0, 8.91], [-7.73, 3.86, 8.91], [-7.74, 5.79, 10.3], [-7.71, 1.93, 10.3], [-9.66, 5.8, 11.68], [-9.66, 1.93, 11.65], [-9.66, 3.86, 13.03], [-5.8, 3.86, 13.03], [-11.59, 3.86, 14.39], [-7.73, 3.86, 14.39], [-7.73, 5.8, 15.76], [-7.73, 1.93, 15.76], [-5.8, 1.93, 17.13], [-9.66, 1.93, 17.13], [-9.66, 3.86, 18.49], [-5.8, 3.86, 18.49], [-11.57, 3.88, 19.87], [-7.74, 3.88, 19.91], [-7.75, 5.8, 21.34], [-7.68, 1.93, 21.28], [-9.65, 5.74, 22.84], [-9.61, 1.88, 22.67], [-9.51, 3.69, 24.14], [-5.38, 3.94, 23.97], [-7.34, 3.78, 25.06], [-9.65, 5.8, 7.53], [-13.52, 7.48, 7.5], [-9.66, 7.98, 7.5], [-11.59, 3.86, 8.91], [-11.59, 7.72, 8.91], [-7.74, -1.93, 10.3], [-11.57, 5.79, 10.3], [-9.66, -1.93, 11.68], [-13.52, 5.79, 11.65], [-13.52, 7.73, 13.03], [-9.66, 7.73, 13.03], [-3.86, 11.59, 14.39], [-11.59, 7.73, 14.39], [-7.73, -1.93, 15.76], [-11.59, 5.8, 15.76], [-9.66, 5.8, 17.13], [-13.52, 5.8, 17.13], [-13.52, 7.73, 18.49], [-9.66, 7.73, 18.49], [-0.02, 0.02, 19.85], [-11.57, 7.74, 19.88], [-7.74, -1.89, 21.24], [-11.47, 5.81, 21.24], [-9.7, -1.93, 22.58], [-13.52, 5.89, 22.4], [-13.97, 7.7, 23.74], [-9.89, 7.75, 24.21], [-12.19, 7.41, 25.04], [-9.65, -1.93, 7.53], [-1.93, 3.62, 7.5], [-9.66, 0.25, 7.5], [-15.45, 7.73, 8.91], [-11.59, -0.0, 8.91], [-11.61, 1.93, 10.3], [-11.57, -1.93, 10.3], [-13.52, 1.93, 11.68], [-1.93, 1.93, 11.65], [-1.93, 3.86, 13.03], [-9.66, 0.0, 13.03], [-3.86, 3.86, 14.39], [-11.59, 0.0, 14.39], [-11.59, 1.93, 15.76], [-11.59, -1.93, 15.76], [-9.66, -1.93, 17.13], [-1.93, 1.93, 17.13], [-1.93, 3.86, 18.49], [-9.66, 0.0, 18.49], [-3.85, 3.86, 19.85], [-11.59, 0.04, 19.84], [-11.54, 1.94, 21.24], [-11.61, -1.87, 21.2], [-13.52, 2.04, 22.52], [-1.92, 1.98, 22.61], [-2.27, 4.03, 23.93], [-9.65, -0.07, 24.12], [-11.82, 0.21, 24.82], [-13.52, 1.93, 7.53], [-5.79, 7.48, 7.5], [-13.52, 4.12, 7.5], [-3.86, 3.86, 8.91], [-3.86, 7.72, 8.91], [-3.88, 9.66, 10.3], [-3.85, 5.79, 10.3], [-5.79, 9.66, 11.68], [-5.8, 5.79, 11.65], [-5.8, 7.73, 13.03], [-13.52, 3.86, 13.03], [-7.73, 7.73, 14.39], [-3.86, 7.73, 14.39], [-3.86, 9.66, 15.76], [-3.86, 5.8, 15.76], [-1.93, 5.8, 17.13], [-5.8, 5.8, 17.13], [-5.8, 7.73, 18.49], [-13.52, 3.86, 18.49], [-7.74, 7.69, 19.9], [-3.87, 7.71, 19.79], [-3.89, 9.61, 21.11], [-3.86, 5.83, 21.16], [-5.74, 9.56, 22.56], [-5.73, 5.8, 22.59], [-5.77, 7.67, 24.08], [-13.3, 4.03, 23.78], [-3.63, 7.86, 25.07], [-5.79, 9.66, 7.53], [-5.79, -0.25, 7.5], [-1.93, 0.25, 7.5], [-7.73, 7.73, 8.91], [-3.86, -0.0, 8.91], [-3.88, 1.93, 10.3], [-7.71, 9.66, 10.3], [-5.79, 1.93, 11.68], [-9.66, 9.66, 11.65], [-5.8, 0.0, 13.03], [-1.93, 0.0, 13.03], [-7.73, 0.0, 14.39], [-3.86, 0.0, 14.39], [-3.86, 1.93, 15.76], [-7.73, 9.66, 15.76], [-5.8, 9.66, 17.13], [-9.66, 9.66, 17.13], [-5.8, 0.0, 18.49], [-1.93, 0.0, 18.49], [-7.71, 0.03, 19.87], [-3.86, -0.06, 19.88], [-3.82, 1.91, 21.2], [-7.78, 9.6, 21.31], [-5.69, 2.01, 22.61], [-5.89, -1.99, 22.7], [-5.82, 0.07, 24.01], [-1.53, -0.08, 23.83], [-3.63, -0.26, 24.55], [-8.51, -0.09, 48.42], [-7.37, 9.21, 48.42], [-6.36, 3.11, 48.42], [-9.52, 6.01, 48.42], [-10.96, 7.86, 48.48], [-4.92, 1.26, 48.48], [-7.41, 6.88, 48.48], [-8.47, 2.25, 48.48], [-8.9, -2.2, 46.78], [-7.94, 4.56, 46.79], [-10.84, 3.59, 46.7], [-6.01, -1.23, 46.7], [-6.87, 6.38, 46.57], [-9.01, 2.74, 46.57], [-5.06, 0.55, 46.57], [-10.82, 8.57, 46.57], [-6.43, 8.46, 46.37], [-9.45, 0.66, 46.37], [-6.66, 1.95, 46.37], [-9.22, 7.17, 46.38], [-8.35, -0.22, 44.49], [-7.53, 9.34, 44.49], [-6.31, 3.31, 44.49], [-9.58, 5.82, 44.5], [-11.2, 8.49, 44.52], [-4.68, 0.63, 44.52], [-7.22, 6.22, 44.52], [-8.66, 2.91, 44.52], [-9.68, 0.67, 42.75], [-6.21, 8.46, 42.75], [-9.05, 7.31, 42.74], [-6.83, 1.81, 42.75], [-9.03, 2.62, 42.5], [-6.85, 6.5, 42.5], [-10.73, 8.49, 42.5], [-5.15, 0.63, 42.5], [-10.83, 3.6, 42.34], [-6.01, -1.23, 42.33], [-8.91, -2.19, 42.14], [-7.94, 4.56, 42.14], [-8.32, -0.43, 40.5], [-7.56, 9.54, 40.5], [-6.41, 3.49, 40.5], [-9.47, 5.64, 40.5], [-10.92, 8.02, 40.5], [-4.97, 1.11, 40.5], [-7.28, 6.78, 40.5], [-8.6, 2.35, 40.5], [-8.91, -2.2, 38.86], [-7.94, 4.56, 38.86], [-10.84, 3.6, 38.66], [-6.01, -1.23, 38.66], [-6.85, 6.5, 38.5], [-9.03, 2.62, 38.5], [-5.15, 0.63, 38.5], [-10.73, 8.49, 38.5], [-6.2, 8.46, 38.25], [-9.68, 0.67, 38.25], [-6.83, 1.81, 38.26], [-9.05, 7.32, 38.26], [-8.32, -0.27, 36.5], [-7.56, 9.4, 36.5], [-6.3, 3.37, 36.5], [-9.57, 5.75, 36.5], [-11.24, 8.62, 36.5], [-4.64, 0.5, 36.5], [-7.18, 6.09, 36.5], [-8.7, 3.04, 36.5], [-9.68, 0.67, 34.75], [-6.21, 8.46, 34.74], [-9.05, 7.31, 34.74], [-6.83, 1.81, 34.74], [-9.03, 2.62, 34.5], [-6.85, 6.5, 34.5], [-10.73, 8.49, 34.5], [-5.15, 0.63, 34.5], [-10.83, 3.6, 34.34], [-6.01, -1.23, 34.33], [-8.91, -2.19, 34.14], [-7.94, 4.56, 34.14], [-8.32, -0.43, 32.5], [-7.56, 9.54, 32.5], [-6.41, 3.49, 32.5], [-9.47, 5.64, 32.5], [-10.92, 8.02, 32.5], [-4.97, 1.11, 32.5], [-7.28, 6.78, 32.5], [-8.6, 2.35, 32.5], [-8.91, -2.2, 30.86], [-7.94, 4.56, 30.86], [-10.86, 3.6, 30.65], [-5.99, -1.24, 30.66], [-6.81, 6.59, 30.54], [-9.04, 2.64, 30.5], [-5.2, 0.73, 30.51], [-10.71, 8.49, 30.54], [-6.16, 8.5, 30.26], [-9.79, 0.7, 30.3], [-6.97, 1.7, 30.34], [-9.02, 7.32, 30.36], [-8.16, -0.32, 28.96], [-7.53, 9.67, 28.62], [-6.53, 3.96, 28.31], [-9.56, 5.96, 28.53], [-11.08, 8.33, 28.5], [-4.79, 0.8, 28.5], [-7.2, 6.18, 28.58], [-8.81, 3.0, 28.42], [-9.43, 0.41, 27.16], [-6.08, 8.61, 27.11], [-8.76, 7.73, 27.17], [-7.11, 2.27, 26.21], [-9.25, 2.25, 26.61], [-6.98, 6.9, 26.46], [-10.36, 8.92, 26.68], [-5.39, 1.0, 26.56], [-11.24, 2.77, 26.65], [-6.28, -0.8, 27.02], [-8.52, -2.74, 26.2], [-7.74, 4.95, 26.32], [-2.71, 1.84, 48.42], [-13.17, 7.28, 48.42], [-12.15, 1.18, 48.42], [-3.73, 7.94, 48.42], [-5.16, 9.79, 48.48], [-10.72, -0.67, 48.48], [-13.2, 4.94, 48.48], [-2.68, 4.18, 48.48], [-3.11, -0.26, 46.78], [-13.73, 2.63, 46.79], [-5.05, 5.52, 46.7], [-11.81, -3.16, 46.7], [-12.67, 4.45, 46.57], [-3.21, 4.67, 46.57], [-10.86, -1.38, 46.57], [-5.03, 10.51, 46.57], [-12.23, 6.53, 46.37], [-3.65, 2.59, 46.37], [-12.45, 0.02, 46.37], [-3.42, 9.1, 46.38], [-2.56, 1.71, 44.49], [-13.32, 7.41, 44.49], [-12.1, 1.38, 44.49], [-3.78, 7.75, 44.5], [-5.4, 10.43, 44.52], [-10.47, -1.31, 44.52], [-13.02, 4.29, 44.52], [-2.86, 4.84, 44.52], [-3.88, 2.6, 42.75], [-12.0, 6.53, 42.75], [-3.25, 9.24, 42.74], [-12.63, -0.12, 42.75], [-3.23, 4.55, 42.5], [-12.65, 4.57, 42.5], [-4.94, 10.42, 42.5], [-10.94, -1.3, 42.5], [-5.04, 5.53, 42.34], [-11.8, -3.16, 42.33], [-3.11, -0.26, 42.14], [-13.73, 2.63, 42.14], [-2.53, 1.5, 40.5], [-13.35, 7.61, 40.5], [-12.21, 1.55, 40.5], [-3.67, 7.57, 40.5], [-5.12, 9.95, 40.5], [-10.76, -0.82, 40.5], [-13.07, 4.85, 40.5], [-2.8, 4.28, 40.5], [-3.11, -0.27, 38.86], [-13.73, 2.63, 38.86], [-5.04, 5.53, 38.66], [-11.81, -3.16, 38.66], [-12.65, 4.57, 38.5], [-3.23, 4.55, 38.5], [-10.94, -1.3, 38.5], [-4.94, 10.42, 38.5], [-12.0, 6.52, 38.25], [-3.88, 2.6, 38.25], [-12.63, -0.12, 38.26], [-3.25, 9.25, 38.26], [-2.52, 1.66, 36.5], [-13.36, 7.46, 36.5], [-12.09, 1.43, 36.5], [-3.78, 7.68, 36.5], [-5.45, 10.56, 36.5], [-10.44, -1.43, 36.5], [-12.98, 4.16, 36.5], [-2.9, 4.97, 36.5], [-3.88, 2.6, 34.75], [-12.0, 6.53, 34.74], [-3.25, 9.24, 34.74], [-12.63, -0.12, 34.74], [-3.23, 4.55, 34.5], [-12.65, 4.57, 34.5], [-4.94, 10.42, 34.5], [-10.94, -1.3, 34.5], [-5.04, 5.53, 34.34], [-11.8, -3.16, 34.33], [-3.11, -0.26, 34.14], [-13.73, 2.63, 34.14], [-2.53, 1.5, 32.5], [-13.35, 7.61, 32.5], [-12.21, 1.55, 32.5], [-3.67, 7.57, 32.5], [-5.12, 9.95, 32.5], [-10.76, -0.82, 32.5], [-13.07, 4.85, 32.5], [-2.8, 4.28, 32.5], [-3.11, -0.27, 30.86], [-13.73, 2.63, 30.86], [-5.01, 5.56, 30.55], [-11.76, -3.19, 30.82], [-12.69, 4.53, 30.48], [-3.22, 4.54, 30.47], [-10.96, -1.37, 30.54], [-4.9, 10.45, 30.51], [-11.98, 6.48, 30.3], [-3.91, 2.63, 30.35], [-12.69, -0.27, 30.28], [-3.23, 9.3, 30.27], [-2.67, 1.89, 28.42], [-13.21, 7.13, 28.4], [-12.06, 1.14, 28.42], [-3.97, 7.67, 28.36], [-5.38, 10.77, 28.5], [-10.28, -1.66, 28.58], [-13.05, 4.38, 28.38], [-2.88, 4.61, 28.31], [-4.15, 2.69, 26.69], [-12.05, 6.1, 26.27], [-3.58, 9.2, 26.29], [-11.97, -0.34, 26.48], [-3.67, 4.65, 26.3], [-12.6, 4.16, 26.39], [-5.03, 10.63, 26.5], [-10.35, -1.66, 26.6], [-5.23, 5.73, 26.82], [-11.57, -3.25, 26.66], [-3.45, -0.23, 26.3], [-2.78, 6.67, 26.23]], "largest_force_eV_per_A": 0.033}, "notes_on_the_results": {"warnings": ["AlP's bare levels, and so the dipole, are those of its partly filled plane, and may be far from a real surface's. So may the line-up, where the crystals hardly bond.", "In the slab of PbZrO₃, the elements' potentials have shifted from the bulk's by amounts that differ by 0.36 eV, and their mean places its edges.", "The crystals have begun to react or mix, and the values include that. These atoms have lost at least half of their shortest bonds to their own crystal, and are bonded to the other: 2 O of PbZrO₃ (from Zr to Al).", "Alone, the slab of AlP has rearranged, moving an atom of Al by 1.3 Å. Its bare levels are that slab's, and the work is measured against it."]}, "run_times": ["structure search with the learned potential PET-MAD and D3 (380 atoms): 3,660 s on 16 vCPUs (AMD EPYC).", "r²SCAN+rVV10 potentials and edges of a bulk crystal in our DFT code, 2 runs (2 to 40 atoms): 12 to 16 s each on 16 vCPUs (AMD EPYC, Intel Xeon).", "HSE06 band edges of a bulk crystal in our DFT code (2 atoms): 4 s on 16 vCPUs (AMD EPYC).", "HSE06 band edges of a bulk crystal in our DFT code (40 atoms): 50 s on 60 vCPUs (AMD EPYC).", "r²SCAN+rVV10 relaxation of a slab in our DFT code, 3 runs (380 atoms): 704 to 1,920 s each on 60 vCPUs (Intel Xeon).", "r²SCAN+rVV10 single point of a slab in our DFT code, 3 runs (380 atoms): 172 to 281 s each on 60 vCPUs (AMD EPYC, Intel Xeon).", "r²SCAN+rVV10 relaxation of a slab in our DFT code, 4 runs (140 to 240 atoms): 74 to 428 s each on 16 vCPUs (AMD EPYC).", "r²SCAN+rVV10 single point of a slab in our DFT code, 4 runs (140 to 240 atoms): 56 to 245 s each on 16 vCPUs (AMD EPYC, Intel Xeon)."]}